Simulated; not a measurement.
{"material": "I4₁/amd TbPO₄(100) on P6₃/mmc MoTe₂(0001)", "family": "junctions of semiconductors and insulators", "design": {"substrate": "MoTe2", "film": "TbPO4", "fit": 1}, "method": "One abrupt interface between two stoichiometric slabs in vacuum, at 0 K, with the film strained to the substrate. Indices are on the axes of each space group's standard setting. Each crystal was relaxed beforehand in r²SCAN+rVV10 in VASP. The learned potential PET-MAD ranked its faces and endings, and with D3 chose the arrangement, and but for magnetic metals and some other magnets set the film's thinning and inner displacements and each slab's far face, which DFT holds as they are. r²SCAN+rVV10 in our DFT code (PAW, 480 eV, dipole correction) relaxed up to 6 Å on each side of the interface, and the same atoms of each slab alone, for up to three pairs of endings. The values are those of the pair with the highest work of separation less the cost of its two cuts, which is the potential's less what the bare slabs gain in DFT. Band edges are those of the unstrained bulk crystals in HSE06, plus any spin–orbit shift from r²SCAN in VASP, lined up by the atoms' potentials in each slab's middle, and followed to the interface along any field there.", "check_against_measurements": {"summary": "The valence offsets were compared with published measurements on 103 pairs, whatever face was measured, and the conduction offsets on 40, many of them derived from measured gaps. They were 0.91 and 0.93 eV off (root mean square). Half of the valence offsets were within 0.38 eV, but 19 missed by over 1 eV, and the worst by 3.9 eV. Sorted afterwards, those with a face that is said to be made neutral by a partly filled plane, or with a warning of a field, did no better than predicting no change, and those with a gap of over 6 eV were about 1.2 eV off. The work and the dipole are unchecked. About a fifth of the library was added after this comparison: most of its magnets, ordered alloys and semimetals, every crystal of over 24 atoms, and those with Pr, Nd or a noble gas.", "properties": {"valence offset": {"bar": "missed, with a mean error in a change of 0.92 eV, against a bar of 0.35 and 1.76 for predicting no change", "least_change_taken_as_resolved": "0.95 eV"}, "conduction offset": {"bar": "missed, with a mean error in a change of 0.70 eV, against a bar of 0.35 and 1.42 for predicting no change", "least_change_taken_as_resolved": "0.95 eV"}}}, "known_limit": "Where our DFT code holds a lanthanide's 4f shell in the core, it uses pslibrary's PAW files with an added f projector. That projector was set by agreement with VASP, so a repeat in VASP isn't wholly independent.", "warnings": ["The 4f electrons of Tb are held in the core, as for a trivalent atom, by pslibrary's PAW files with an added f projector that was set by agreement with VASP.", "Nothing tests how far the two crystals would react in time, or whether this interface could be grown. Other faces, endings or oxygen contents can give very different values."], "substrate": {"formula": "MoTe2", "space_group": "P6_3/mmc", "lattice_lengths_A": [3.546, 3.546, 14.239], "face": "(0001)", "cells_in_the_ending": 1, "outer_planes_before_relaxing": "Te, Mo at 1.8 Å", "on_the_relaxed_bare_face": "each element's outermost atom lies at a depth of 0.0 Å for Te and 1.8 Å for Mo", "hse06_gap_eV": 1.21, "r2scan_rvv10_gap_without_spin_orbit_coupling_eV": 0.9, "spin_orbit_coupling_included": true, "bare_ionisation_energy_eV": 5.14, "bare_electron_affinity_eV": 3.93}, "film": {"formula": "TbPO4", "space_group": "I4_1/amd", "lattice_lengths_A": [6.882, 6.882, 6.04], "face": "(100)", "cells_in_the_ending": 1, "outer_planes_before_relaxing": "O₂, Tb₂P₂O₄ at 1.2 Å, O₂ at 2.4 Å", "on_the_relaxed_bare_face": "each element's outermost atom lies at a depth of 0.0 Å for O, 1.1 Å for P and 1.2 Å for Tb", "note": "The lattice lengths are the unstrained crystal's, and the bare levels the strained film's.", "hse06_gap_eV": 7.91, "r2scan_rvv10_gap_without_spin_orbit_coupling_eV": 6.7, "spin_orbit_coupling_included": true, "bare_ionisation_energy_eV": 8.72, "bare_electron_affinity_eV": 0.81}, "fit": "1 cell of TbPO₄(100) on 4 of MoTe₂(0001), with [001] along [1-100], in 43.6 Å² and 120 atoms; the film is strained by +3.0% and +1.7% in the plane and −0.8% along its normal", "values": {"valence_offset_eV": -3.49, "conduction_offset_eV": 3.21, "work_of_separation_J_per_m2": 0.41, "shortest_distance_across_A": 3.13, "interface_dipole_eV": 0.09, "alignment": "straddling (type I), with the lower conduction edge in MoTe₂ and the higher valence edge in MoTe₂"}, "standard_errors": {}, "definitions": {"valence_offset_eV": "The film's valence edge less the substrate's.", "conduction_offset_eV": "The film's conduction edge less the substrate's.", "work_of_separation_J_per_m2": "The energy to part the interface into two relaxed slabs, with the film still strained.", "shortest_distance_across_A": "The shortest distance between an atom of the substrate and one of the film.", "interface_dipole_eV": "How far joining raises the film's levels against the substrate's, from where a common vacuum level puts them."}, "search": ["the learned potential PET-MAD, with D3's dispersion, relaxed 32 placings, and has a work of separation of 0.43 J/m² for this one", "MoTe₂ ends, before relaxing and in one cell of its face, in Te, Mo at 1.8 Å", "TbPO₄ ends, before relaxing and in one cell of its face, in O₂, Tb₂P₂O₄ at 1.2 Å, O₂ at 2.4 Å", "the potential has no spin, and was given Y in place of Tb"], "other_endings": [], "bonding": "shortest distance across 3.13 Å (O–Te, the film's atom first); contacts within 1.17 times their covalent radii and 0.7 Å of both atoms' shortest: Tb–Te 2.3 per nm² at 3.66 Å", "structure": {"cell_A": [[0.0, 6.142, 0.0], [-7.092, 0.0, 0.0], [0.0, 0.0, 60.48]], "symbols": "Te Mo Te Te Mo Te Te Mo Te Te Mo Te Te Mo Te Te Mo Te Te Mo Te Te Mo Te Te Mo Te Te Mo Te Te Mo Te Te Mo Te Te Mo Te Te Mo Te Te Mo Te Te Mo Te O O Tb Tb P P O O O O O O O O Tb Tb P P O O O O O O O O Tb Tb P P O O O O O O O O Tb Tb P P O O O O O O O O Tb Tb P P O O O O O O O O Tb Tb P P O O O O O O", "substrate_atoms": 48, "positions_from_the_learned_potential_A": [[-1.78, 1.02, 6.86], [-3.55, 2.05, 8.65], [-1.78, 1.02, 10.45], [-3.55, 2.05, 13.93], [-1.77, 1.02, 15.72], [-3.55, 2.05, 17.52], [-1.77, 1.02, 21.05], [-3.55, 2.05, 22.84], [-1.77, 1.02, 24.64], [-3.53, 2.05, 28.12], [-1.76, 1.01, 29.91], [-3.54, 2.02, 31.69], [-3.55, 4.09, 6.86], [-5.33, 5.12, 8.65], [-3.55, 4.09, 10.45], [-5.32, 5.12, 13.93], [-3.55, 4.09, 15.72], [-5.32, 5.12, 17.52], [-3.55, 4.09, 21.05], [-5.32, 5.12, 22.84], [-3.55, 4.09, 24.64], [-5.31, 5.1, 28.13], [-3.53, 4.08, 29.93], [-5.31, 5.12, 31.72], [-5.32, 1.02, 6.86], [-0.01, 2.05, 8.65], [-5.32, 1.02, 10.45], [0.0, 2.05, 13.93], [-5.32, 1.02, 15.72], [0.0, 2.05, 17.52], [-5.32, 1.02, 21.05], [0.0, 2.05, 22.84], [-5.32, 1.02, 24.64], [-7.08, 2.05, 28.12], [-5.31, 1.01, 29.9], [-7.07, 2.02, 31.69], [-0.0, 4.09, 6.86], [-1.78, 5.12, 8.65], [-0.01, 4.09, 10.45], [-1.77, 5.12, 13.93], [0.0, 4.09, 15.72], [-1.77, 5.12, 17.52], [0.0, 4.09, 21.05], [-1.77, 5.12, 22.84], [0.0, 4.09, 24.64], [-1.76, 5.1, 28.13], [-7.08, 4.08, 29.93], [-1.76, 5.11, 31.73], [-5.31, 5.66, 53.61], [-1.76, 6.1, 53.62], [-1.77, 1.92, 52.39], [-5.31, 3.7, 52.4], [-5.31, 0.55, 52.51], [-1.77, 5.06, 52.51], [-6.51, 1.55, 52.51], [-0.56, 4.06, 52.51], [-4.11, 1.55, 52.52], [-2.97, 4.06, 52.52], [-1.77, 5.99, 51.23], [-5.31, 5.76, 51.23], [-1.76, 2.58, 50.24], [-5.31, 3.04, 50.23], [-5.31, 5.13, 49.04], [-1.77, 0.48, 49.04], [-1.76, 3.58, 49.05], [-5.32, 2.04, 49.05], [-2.98, 4.53, 49.03], [-4.1, 1.09, 49.04], [-0.55, 4.54, 49.04], [-6.53, 1.08, 49.05], [-5.34, 3.02, 47.85], [-1.74, 2.6, 47.85], [-5.29, 5.67, 46.82], [-1.79, 6.09, 46.82], [-1.77, 2.04, 45.63], [-5.31, 3.58, 45.63], [-5.31, 0.52, 45.62], [-1.76, 5.1, 45.63], [-6.54, 1.46, 45.63], [-0.54, 4.16, 45.62], [-4.11, 1.49, 45.63], [-2.97, 4.13, 45.63], [-1.79, 6.09, 44.43], [-5.29, 5.67, 44.43], [-1.74, 2.6, 43.4], [-5.34, 3.02, 43.4], [-5.31, 5.11, 42.21], [-1.77, 0.51, 42.21], [-1.77, 3.59, 42.21], [-5.31, 2.03, 42.21], [-2.99, 4.53, 42.21], [-4.08, 1.08, 42.21], [-0.56, 4.56, 42.21], [-6.51, 1.06, 42.21], [-5.34, 3.02, 41.02], [-1.74, 2.6, 41.02], [-5.29, 5.67, 39.99], [-1.79, 6.09, 39.99], [-1.77, 2.06, 38.82], [-5.31, 3.56, 38.82], [-5.31, 0.51, 38.79], [-1.77, 5.11, 38.8], [-6.53, 1.46, 38.79], [-0.55, 4.16, 38.8], [-4.09, 1.47, 38.78], [-2.98, 4.15, 38.79], [-1.77, 6.11, 37.6], [-5.31, 5.65, 37.6], [-1.76, 2.68, 36.62], [-5.31, 2.94, 36.61], [-5.31, 5.01, 35.44], [-1.76, 0.6, 35.45], [-1.76, 3.63, 35.37], [-5.31, 1.99, 35.36], [-2.97, 4.62, 35.35], [-4.1, 1.0, 35.33], [-0.56, 4.62, 35.35], [-6.51, 1.0, 35.33], [-5.31, 3.01, 34.23], [-1.76, 2.62, 34.23]], "relaxed_positions_A": [[-1.78, 1.02, 6.86], [-3.55, 2.05, 8.65], [-1.78, 1.02, 10.45], [-3.55, 2.05, 13.93], [-1.77, 1.02, 15.72], [-3.55, 2.05, 17.52], [-1.77, 1.02, 21.05], [-3.55, 2.05, 22.84], [-1.77, 1.02, 24.64], [-3.54, 2.09, 28.13], [-1.77, 1.06, 29.91], [-3.54, 2.05, 31.71], [-3.55, 4.09, 6.86], [-5.33, 5.12, 8.65], [-3.55, 4.09, 10.45], [-5.32, 5.12, 13.93], [-3.55, 4.09, 15.72], [-5.32, 5.12, 17.52], [-3.55, 4.09, 21.05], [-5.32, 5.12, 22.84], [-3.55, 4.09, 24.64], [-5.31, 5.13, 28.16], [-3.54, 4.12, 29.96], [-5.31, 5.18, 31.74], [-5.32, 1.02, 6.86], [-0.01, 2.05, 8.65], [-5.32, 1.02, 10.45], [0.0, 2.05, 13.93], [-5.32, 1.02, 15.72], [0.0, 2.05, 17.52], [-5.32, 1.02, 21.05], [0.0, 2.05, 22.84], [-5.32, 1.02, 24.64], [-7.08, 2.09, 28.13], [-5.31, 1.06, 29.91], [-7.08, 2.05, 31.71], [-0.0, 4.09, 6.86], [-1.78, 5.12, 8.65], [-0.01, 4.09, 10.45], [-1.77, 5.12, 13.93], [0.0, 4.09, 15.72], [-1.77, 5.12, 17.52], [0.0, 4.09, 21.05], [-1.77, 5.12, 22.84], [0.0, 4.09, 24.64], [-1.77, 5.13, 28.16], [-7.08, 4.12, 29.96], [-1.77, 5.18, 31.74], [-5.31, 5.64, 53.62], [-1.76, 6.07, 53.62], [-1.76, 1.89, 52.4], [-5.31, 3.67, 52.4], [-5.31, 0.53, 52.51], [-1.76, 5.04, 52.51], [-6.51, 1.53, 52.52], [-0.56, 4.04, 52.52], [-4.11, 1.53, 52.52], [-2.97, 4.04, 52.52], [-1.77, 5.97, 51.23], [-5.3, 5.74, 51.23], [-1.76, 2.55, 50.24], [-5.31, 3.02, 50.24], [-5.31, 5.11, 49.05], [-1.77, 0.46, 49.04], [-1.76, 3.55, 49.05], [-5.32, 2.01, 49.05], [-2.98, 4.5, 49.04], [-4.09, 1.07, 49.04], [-0.55, 4.51, 49.05], [-6.53, 1.05, 49.05], [-5.34, 2.99, 47.85], [-1.74, 2.57, 47.85], [-5.29, 5.65, 46.82], [-1.79, 6.06, 46.82], [-1.77, 2.02, 45.63], [-5.31, 3.55, 45.63], [-5.31, 0.49, 45.63], [-1.76, 5.07, 45.63], [-6.54, 1.44, 45.63], [-0.54, 4.13, 45.63], [-4.11, 1.46, 45.63], [-2.97, 4.1, 45.63], [-1.79, 6.06, 44.44], [-5.29, 5.65, 44.44], [-1.74, 2.58, 43.41], [-5.33, 2.99, 43.41], [-5.31, 5.09, 42.22], [-1.76, 0.48, 42.22], [-1.77, 3.56, 42.21], [-5.31, 2.0, 42.22], [-2.99, 4.51, 42.22], [-4.08, 1.06, 42.21], [-0.56, 4.53, 42.22], [-6.51, 1.03, 42.22], [-5.34, 2.99, 41.02], [-1.74, 2.57, 41.02], [-5.29, 5.65, 39.99], [-1.79, 6.06, 39.99], [-1.76, 2.03, 38.81], [-5.31, 3.54, 38.8], [-5.3, 0.48, 38.79], [-1.77, 5.09, 38.79], [-6.53, 1.43, 38.8], [-0.55, 4.14, 38.8], [-4.09, 1.44, 38.79], [-2.98, 4.13, 38.79], [-1.77, 6.08, 37.6], [-5.31, 5.63, 37.59], [-1.76, 2.65, 36.61], [-5.31, 2.9, 36.6], [-5.31, 4.98, 35.4], [-1.76, 0.57, 35.41], [-1.76, 3.6, 35.36], [-5.31, 1.96, 35.35], [-2.97, 4.59, 35.35], [-4.1, 0.97, 35.33], [-0.56, 4.59, 35.35], [-6.52, 0.97, 35.33], [-5.31, 2.98, 34.22], [-1.77, 2.59, 34.23]], "largest_force_eV_per_A": 0.069}, "notes_on_the_results": {"warnings": ["In the slab of TbPO₄, the elements' potentials have shifted from the bulk's by amounts that differ by 0.32 eV, and their mean places its edges."]}, "run_times": ["structure search with the learned potential PET-MAD and D3 (120 atoms): 213 s on 16 vCPUs (Intel Xeon).", "r²SCAN+rVV10 potentials and edges of a bulk crystal in our DFT code, 2 runs (6 to 12 atoms): 4 to 5 s each on 16 vCPUs (AMD EPYC).", "HSE06 band edges of a bulk crystal in our DFT code (6 atoms): 31 s on 16 vCPUs (Intel Xeon).", "HSE06 band edges of a bulk crystal in our DFT code (12 atoms): 36 s on 16 vCPUs (AMD EPYC).", "r²SCAN+rVV10 relaxation of a slab in our DFT code, 3 runs (48 to 120 atoms): 36 to 558 s each on 16 vCPUs (AMD EPYC).", "r²SCAN+rVV10 single point of a slab in our DFT code, 3 runs (48 to 120 atoms): 34 to 219 s each on 16 vCPUs (AMD EPYC, Intel Xeon)."]}